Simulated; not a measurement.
{"formula": "LaGdS2", "space_group": "R-3m", "property": "Bader charges", "method": {"name": "r²SCAN, with Bader's analysis of the density", "program": "our DFT code", "known_error": "In our tests on over 100 crystals, our DFT code's and VASP's mean charges of an element differed by 0.01 e in the median, and by about 0.3 e at most, in perchlorates, where our DFT code's match a calculation with all the electrons."}, "notes": ["A Bader charge is not an oxidation state: in a salt it's usually smaller, and in an alloy it also counts how the atoms share the space.", "Our own script averages the atoms' charges, and gives any maximum of the density on a bond between two like atoms of a non-metal or metalloid to those atoms.", "Electrons between the atoms, as in an electride, count as an atom's unless the density has a maximum there.", "The remaining notes are on the crystal's structure and ground state.", "r²SCAN can choose the wrong magnetic order in a metal."], "values": {"mean_charges_e": {"La": 1.51, "Gd": 1.67, "S": -1.59}, "mean_basin_volumes_Å3": {"La": 22.8, "Gd": 17.6, "S": 27.1}}, "structure": {"cell": {"a": 4.043, "c": 20.035}, "sites": [["La", "3a", 0, 0, 0], ["Gd", "3b", 0, 0, 0.5], ["S", "6c", 0, 0, 0.2442]], "relaxed_in": "r²SCAN", "starting_structure": "a guess, made by putting other elements into another crystal's structure, and relaxing or resizing it with learned potentials"}, "ground_state": {"method": "r²SCAN", "program": "our DFT code", "energy_above_hull_meV_per_atom": 6, "magnetic_order": "antiferromagnetic"}, "run_times": {"this_property": ["Our DFT code, r²SCAN single point with Bader charges (8 atoms, 1,458 k-points, spin-polarised): 29 s on 16 vCPUs (AMD EPYC)."]}}